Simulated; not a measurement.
{"material": "Pm-3m Ca₃PN(110) on Aea2 Si₂CN₄(100)", "family": "junctions of semiconductors and insulators", "design": {"substrate": "Si2CN4", "film": "Ca3PN", "fit": 1}, "method": "One abrupt interface between two stoichiometric slabs in vacuum, at 0 K, with the film strained to the substrate. Indices are on the axes of each space group's standard setting. Each crystal was relaxed beforehand in r²SCAN+rVV10 in VASP. The learned potential PET-MAD ranked its faces and endings, and with D3 chose the arrangement, and but for magnetic metals and some other magnets set the film's thinning and inner displacements and each slab's far face, which DFT holds as they are. r²SCAN+rVV10 in our DFT code (PAW, 480 eV, dipole correction) relaxed up to 6 Å on each side of the interface, and the same atoms of each slab alone, for up to three pairs of endings. The values are those of the pair with the highest work of separation less the cost of its two cuts, which is the potential's less what the bare slabs gain in DFT. Band edges are those of the unstrained bulk crystals in HSE06, plus any spin–orbit shift from r²SCAN in VASP, lined up by the atoms' potentials in each slab's middle, and followed to the interface along any field there.", "check_against_measurements": {"summary": "The valence offsets were compared with published measurements on 103 pairs, whatever face was measured, and the conduction offsets on 40, many of them derived from measured gaps. They were 0.91 and 0.93 eV off (root mean square). Half of the valence offsets were within 0.38 eV, but 19 missed by over 1 eV, and the worst by 3.9 eV. Sorted afterwards, those with a face that is said to be made neutral by a partly filled plane, or with a warning of a field, did no better than predicting no change, and those with a gap of over 6 eV were about 1.2 eV off. The work and the dipole are unchecked. About a fifth of the library was added after this comparison: most of its magnets, ordered alloys and semimetals, every crystal of over 24 atoms, and those with Pr, Nd or a noble gas.", "properties": {"valence offset": {"bar": "missed, with a mean error in a change of 0.92 eV, against a bar of 0.35 and 1.76 for predicting no change", "least_change_taken_as_resolved": "0.95 eV"}, "conduction offset": {"bar": "missed, with a mean error in a change of 0.70 eV, against a bar of 0.35 and 1.42 for predicting no change", "least_change_taken_as_resolved": "0.95 eV"}}}, "known_limit": "Our DFT code often warns that a k-mesh, which is shifted off Γ, lacks the crystal's symmetry. For 107 bulk crystals with that warning, the HSE06 gaps were within 0.1 eV of VASP's. Its effect on the slabs is untested.", "warnings": ["Nothing tests how far the two crystals would react in time, or whether this interface could be grown. Other faces, endings or oxygen contents can give very different values."], "caution": "Some of these results are doubtful; see the notes after them.", "substrate": {"formula": "Si2CN4", "space_group": "Aea2", "lattice_lengths_A": [5.447, 13.937, 4.835], "face": "(100)", "cells_in_the_ending": 1, "outer_planes_before_relaxing": "SiN, CN₂ at 0.7 Å, SiN at 1.3 Å, SiN at 2.8 Å", "on_the_relaxed_bare_face": "each element's outermost atom lies at a depth of 0.0 Å for N, 0.4 Å for C and 0.5 Å for Si", "hse06_gap_eV": 5.77, "r2scan_rvv10_gap_without_spin_orbit_coupling_eV": 4.9, "spin_orbit_coupling_included": false, "bare_ionisation_energy_eV": 7.69, "bare_electron_affinity_eV": 1.92}, "film": {"formula": "Ca3PN", "space_group": "Pm-3m", "lattice_lengths_A": [4.697, 4.697, 4.697], "face": "(110)", "cells_in_the_ending": 1, "outer_planes_before_relaxing": "Ca, CaPN at 1.7 Å (the cut goes through a plane of Ca₂, and leaves it partly filled, with Ca)", "on_the_relaxed_bare_face": "each element's outermost atom lies at a depth of 0.0 Å for Ca, 1.2 Å for N and 1.3 Å for P", "note": "The lattice lengths are the unstrained crystal's, and the bare levels the strained film's.", "hse06_gap_eV": 1.62, "r2scan_rvv10_gap_without_spin_orbit_coupling_eV": 1.11, "spin_orbit_coupling_included": false, "bare_ionisation_energy_eV": 2.46, "bare_electron_affinity_eV": 0.84}, "fit": "2 cells of Ca₃PN(110) on 2 of Si₂CN₄(100), with [001] along [001], in 67.4 Å² and 168 atoms; the film is strained by +4.9% and +2.9% in the plane and −1.9% along its normal", "values": {"valence_offset_eV": 2.89, "conduction_offset_eV": -1.26, "work_of_separation_J_per_m2": 2.13, "shortest_distance_across_A": 1.68, "interface_dipole_eV": -2.34, "alignment": "straddling (type I), with the lower conduction edge in Ca₃PN and the higher valence edge in Ca₃PN"}, "standard_errors": {}, "definitions": {"valence_offset_eV": "The film's valence edge less the substrate's.", "conduction_offset_eV": "The film's conduction edge less the substrate's.", "work_of_separation_J_per_m2": "The energy to part the interface into two relaxed slabs, with the film still strained.", "shortest_distance_across_A": "The shortest distance between an atom of the substrate and one of the film.", "interface_dipole_eV": "How far joining raises the film's levels against the substrate's, from where a common vacuum level puts them."}, "search": ["the learned potential PET-MAD, with D3's dispersion, relaxed 32 placings, and has a work of separation of 2.25 J/m² for this one", "Si₂CN₄ ends, before relaxing and in one cell of its face, in SiN, CN₂ at 0.7 Å, SiN at 1.3 Å, SiN at 2.8 Å", "Ca₃PN ends, before relaxing and in one cell of its face, in Ca, CaPN at 1.7 Å (the cut goes through a plane of Ca₂, and leaves it partly filled, with Ca)"], "other_endings": [], "bonding": "shortest distance across 1.68 Å (N–Si, the film's atom first); contacts within 1.17 times their covalent radii and 0.7 Å of both atoms' shortest: N–Si 3.0 per nm² at 1.68–1.69 Å, Ca–N 13.4 per nm² at 2.25–2.86 Å, Ca–C 3.0 per nm² at 2.62–2.74 Å, Ca–Si 3.0 per nm² at 3.13–3.15 Å", "structure": {"cell_A": [[4.835, 0.0, 0.0], [0.0, 13.937, 0.0], [0.0, 0.0, 53.76]], "symbols": "N Si N C N Si N N Si N C N Si N N Si N C N Si N N Si N C N Si N N Si N C N Si N N Si N C N Si N N Si N C N Si N N Si N C N Si N N Si N C N Si N N Si N C N Si N N Si N C N Si N N Si N C N Si N N Si N C N Si N N Si N C N Si N Ca Ca P N Ca Ca Ca P N Ca Ca Ca P N Ca Ca Ca P N Ca Ca Ca P N Ca Ca Ca P N Ca Ca Ca P N Ca Ca Ca P N Ca Ca Ca P N Ca Ca Ca P N Ca Ca Ca P N Ca Ca Ca P N Ca Ca Ca P N Ca Ca Ca P N Ca", "substrate_atoms": 98, "positions_from_the_learned_potential_A": [[4.1, 2.68, 6.84], [2.61, 2.33, 7.34], [1.89, 0.84, 7.27], [2.13, 13.57, 7.3], [4.68, 5.42, 7.33], [4.81, 3.79, 7.86], [1.66, 3.5, 8.14], [4.1, 3.74, 9.48], [2.42, 4.1, 9.59], [2.15, 5.76, 9.78], [4.62, 13.9, 10.08], [4.61, 1.13, 10.36], [0.0, 2.79, 10.7], [1.67, 3.19, 10.86], [4.1, 3.17, 12.21], [2.42, 2.82, 12.37], [2.14, 1.2, 12.75], [2.18, 0.0, 12.89], [4.56, 5.77, 13.04], [0.01, 4.15, 13.42], [1.68, 3.8, 13.57], [4.1, 3.8, 14.94], [2.42, 4.15, 15.09], [2.14, 5.77, 15.48], [4.59, 0.0, 15.62], [4.56, 1.2, 15.76], [0.01, 2.82, 16.14], [1.68, 3.17, 16.3], [4.1, 3.17, 17.66], [2.42, 2.82, 17.81], [2.14, 1.2, 18.2], [2.18, 0.0, 18.34], [4.56, 5.77, 18.48], [0.01, 4.15, 18.87], [1.68, 3.8, 19.02], [4.2, 3.79, 20.42], [2.52, 4.17, 20.49], [2.31, 5.83, 20.83], [4.73, 0.01, 21.11], [0.09, 1.18, 21.34], [0.21, 2.87, 21.62], [1.88, 3.2, 21.73], [4.35, 3.18, 23.21], [2.71, 2.69, 23.15], [2.86, 0.9, 23.22], [2.39, 13.75, 23.51], [0.58, 5.74, 23.86], [0.48, 4.05, 24.54], [1.87, 3.11, 24.49], [1.68, 9.65, 6.84], [0.19, 9.3, 7.34], [4.3, 7.8, 7.27], [4.55, 6.6, 7.3], [2.27, 12.39, 7.33], [2.4, 10.76, 7.86], [4.08, 10.46, 8.14], [1.68, 10.71, 9.48], [0.0, 11.07, 9.59], [4.56, 12.73, 9.78], [2.2, 6.93, 10.08], [2.19, 8.1, 10.36], [2.42, 9.76, 10.7], [4.09, 10.16, 10.86], [1.68, 10.14, 12.21], [0.01, 9.78, 12.37], [4.56, 8.16, 12.75], [4.59, 6.97, 12.89], [2.14, 12.74, 13.04], [2.42, 11.12, 13.42], [4.1, 10.77, 13.57], [1.68, 10.77, 14.94], [0.01, 11.12, 15.09], [4.56, 12.74, 15.48], [2.18, 6.97, 15.62], [2.14, 8.16, 15.76], [2.42, 9.78, 16.14], [4.1, 10.14, 16.3], [1.68, 10.14, 17.66], [0.01, 9.78, 17.81], [4.56, 8.16, 18.2], [4.59, 6.97, 18.34], [2.14, 12.74, 18.48], [2.42, 11.12, 18.87], [4.1, 10.77, 19.02], [1.58, 10.76, 20.39], [4.75, 11.13, 20.54], [4.5, 12.78, 20.96], [2.18, 6.98, 21.13], [1.99, 8.11, 21.54], [2.21, 9.81, 21.64], [3.9, 10.13, 21.68], [1.34, 10.12, 23.16], [4.52, 9.76, 23.22], [4.45, 7.94, 23.46], [0.05, 6.81, 23.64], [1.83, 12.73, 23.85], [2.0, 11.07, 24.51], [3.58, 10.4, 24.42], [0.86, 9.01, 46.92], [3.28, 10.95, 45.48], [3.28, 0.87, 45.61], [0.86, 10.86, 45.68], [0.86, 13.11, 44.65], [0.86, 9.49, 43.82], [3.28, 0.35, 42.53], [3.28, 10.83, 42.38], [0.86, 0.41, 42.58], [0.86, 9.06, 40.92], [0.86, 12.54, 40.92], [3.28, 10.8, 39.29], [3.28, 0.35, 39.29], [0.86, 10.8, 39.29], [0.86, 12.54, 37.66], [0.86, 9.06, 37.66], [3.28, 0.35, 36.03], [3.28, 10.8, 36.03], [0.86, 0.35, 36.03], [0.86, 9.06, 34.4], [0.86, 12.54, 34.4], [3.28, 10.8, 32.77], [3.28, 0.35, 32.77], [0.86, 10.8, 32.77], [0.86, 12.54, 31.14], [0.86, 9.06, 31.14], [3.29, 0.3, 29.63], [3.28, 10.87, 29.67], [0.88, 0.39, 29.55], [1.21, 9.13, 27.99], [1.16, 12.9, 27.61], [3.79, 10.66, 26.63], [3.39, 0.57, 26.73], [1.4, 10.93, 26.09], [2.22, 8.08, 24.45], [0.86, 2.04, 46.92], [3.28, 3.98, 45.48], [3.28, 7.84, 45.61], [0.86, 3.89, 45.68], [0.86, 6.14, 44.65], [0.86, 2.52, 43.82], [3.28, 7.32, 42.53], [3.28, 3.86, 42.38], [0.86, 7.38, 42.58], [0.86, 2.09, 40.92], [0.86, 5.58, 40.92], [3.28, 3.83, 39.29], [3.28, 7.32, 39.29], [0.86, 3.83, 39.29], [0.86, 5.58, 37.66], [0.86, 2.09, 37.66], [3.28, 7.32, 36.03], [3.28, 3.83, 36.03], [0.86, 7.32, 36.03], [0.86, 2.09, 34.4], [0.86, 5.58, 34.4], [3.28, 3.83, 32.77], [3.28, 7.32, 32.77], [0.86, 3.83, 32.77], [0.86, 5.58, 31.14], [0.86, 2.09, 31.14], [3.29, 7.24, 29.68], [3.17, 3.81, 29.66], [0.86, 7.35, 29.59], [0.53, 2.22, 28.04], [0.63, 5.97, 27.6], [2.84, 3.65, 26.53], [3.26, 7.55, 26.87], [0.17, 4.09, 26.19], [0.32, 1.02, 24.57]], "relaxed_positions_A": [[4.1, 2.68, 6.84], [2.61, 2.33, 7.34], [1.89, 0.84, 7.27], [2.13, 13.57, 7.3], [4.68, 5.42, 7.33], [4.81, 3.79, 7.86], [1.66, 3.5, 8.14], [4.1, 3.74, 9.48], [2.42, 4.1, 9.59], [2.15, 5.76, 9.78], [4.62, 13.9, 10.08], [4.61, 1.13, 10.36], [0.0, 2.79, 10.7], [1.67, 3.19, 10.86], [4.1, 3.17, 12.21], [2.42, 2.82, 12.37], [2.14, 1.2, 12.75], [2.18, 0.0, 12.89], [4.56, 5.77, 13.04], [0.01, 4.15, 13.42], [1.68, 3.8, 13.57], [4.1, 3.8, 14.94], [2.42, 4.15, 15.09], [2.14, 5.77, 15.48], [4.59, 0.0, 15.62], [4.56, 1.2, 15.76], [0.01, 2.82, 16.14], [1.68, 3.17, 16.3], [4.1, 3.17, 17.66], [2.42, 2.82, 17.81], [2.14, 1.2, 18.2], [2.18, 0.0, 18.34], [4.56, 5.77, 18.48], [0.01, 4.15, 18.87], [1.68, 3.8, 19.02], [4.2, 3.81, 20.42], [2.52, 4.17, 20.5], [2.27, 5.82, 20.81], [4.68, 0.01, 21.03], [0.01, 1.2, 21.12], [0.22, 2.82, 21.6], [1.9, 3.17, 21.7], [4.42, 3.05, 23.2], [2.74, 2.66, 23.14], [2.59, 0.91, 23.13], [2.32, 13.72, 23.48], [0.47, 5.69, 23.86], [0.5, 4.04, 24.54], [1.99, 3.27, 24.46], [1.68, 9.65, 6.84], [0.19, 9.3, 7.34], [4.3, 7.8, 7.27], [4.55, 6.6, 7.3], [2.27, 12.39, 7.33], [2.4, 10.76, 7.86], [4.08, 10.46, 8.14], [1.68, 10.71, 9.48], [0.0, 11.07, 9.59], [4.56, 12.73, 9.78], [2.2, 6.93, 10.08], [2.19, 8.1, 10.36], [2.42, 9.76, 10.7], [4.09, 10.16, 10.86], [1.68, 10.14, 12.21], [0.01, 9.78, 12.37], [4.56, 8.16, 12.75], [4.59, 6.97, 12.89], [2.14, 12.74, 13.04], [2.42, 11.12, 13.42], [4.1, 10.77, 13.57], [1.68, 10.77, 14.94], [0.01, 11.12, 15.09], [4.56, 12.74, 15.48], [2.18, 6.97, 15.62], [2.14, 8.16, 15.76], [2.42, 9.78, 16.14], [4.1, 10.14, 16.3], [1.68, 10.14, 17.66], [0.01, 9.78, 17.81], [4.56, 8.16, 18.2], [4.59, 6.97, 18.34], [2.14, 12.74, 18.48], [2.42, 11.12, 18.87], [4.1, 10.77, 19.02], [1.58, 10.76, 20.38], [4.74, 11.12, 20.56], [4.46, 12.75, 20.96], [2.14, 6.98, 21.1], [1.95, 8.12, 21.44], [2.21, 9.81, 21.65], [3.89, 10.11, 21.69], [1.34, 10.09, 23.15], [4.51, 9.72, 23.24], [4.42, 7.92, 23.44], [-0.02, 6.78, 23.64], [1.88, 12.67, 23.9], [2.0, 11.03, 24.53], [3.56, 10.32, 24.45], [0.84, 8.96, 47.04], [3.26, 10.9, 45.61], [3.26, 0.82, 45.73], [0.84, 10.81, 45.81], [0.85, 13.05, 44.78], [0.85, 9.44, 43.94], [3.27, 0.3, 42.66], [3.26, 10.78, 42.51], [0.85, 0.36, 42.71], [0.85, 9.01, 41.05], [0.85, 12.49, 41.05], [3.27, 10.75, 39.42], [3.27, 0.3, 39.42], [0.85, 10.75, 39.42], [0.85, 12.49, 37.79], [0.85, 9.01, 37.79], [3.27, 0.3, 36.16], [3.27, 10.75, 36.16], [0.85, 0.3, 36.16], [0.85, 9.01, 34.53], [0.85, 12.49, 34.53], [3.27, 10.75, 32.9], [3.27, 0.3, 32.9], [0.85, 10.75, 32.9], [0.85, 12.49, 31.27], [0.85, 9.01, 31.27], [3.26, 0.25, 29.72], [3.28, 10.86, 29.67], [0.83, 0.33, 29.63], [1.18, 8.99, 28.07], [1.15, 12.74, 27.8], [3.77, 10.53, 26.68], [3.21, 0.62, 26.77], [1.39, 10.81, 26.09], [2.19, 8.09, 24.59], [0.84, 1.99, 47.04], [3.26, 3.93, 45.61], [3.26, 7.78, 45.73], [0.84, 3.84, 45.81], [0.85, 6.09, 44.78], [0.85, 2.47, 43.94], [3.27, 7.27, 42.66], [3.26, 3.81, 42.51], [0.85, 7.33, 42.71], [0.85, 2.04, 41.05], [0.85, 5.52, 41.05], [3.27, 3.78, 39.42], [3.27, 7.26, 39.42], [0.85, 3.78, 39.42], [0.85, 5.52, 37.79], [0.85, 2.04, 37.79], [3.27, 7.26, 36.16], [3.27, 3.78, 36.16], [0.85, 7.26, 36.16], [0.85, 2.04, 34.53], [0.85, 5.52, 34.53], [3.27, 3.78, 32.9], [3.27, 7.26, 32.9], [0.85, 3.78, 32.9], [0.85, 5.52, 31.27], [0.85, 2.04, 31.27], [3.28, 7.17, 29.78], [3.17, 3.82, 29.69], [0.87, 7.29, 29.66], [0.53, 2.15, 28.18], [0.64, 5.81, 27.77], [2.85, 3.64, 26.58], [3.31, 7.45, 26.93], [0.21, 3.93, 26.2], [0.68, 1.16, 24.98]], "largest_force_eV_per_A": 0.046}, "notes_on_the_results": {"warnings": ["Ca₃PN's bare levels, and so the dipole, are those of its partly filled plane, and may be far from a real surface's. So may the line-up, where the crystals hardly bond.", "The joined cell has rearranged, moving an atom of Ca in Ca₃PN by 1.6 Å, and another search could end elsewhere.", "The crystals have begun to react or mix, and the values include that. These atoms have lost at least half of their shortest bonds to their own crystal, and are bonded to the other: 1 Ca of Ca₃PN (from N to N)."]}, "run_times": ["structure search with the learned potential PET-MAD and D3 (168 atoms): 473 s on 16 vCPUs (AMD EPYC).", "r²SCAN+rVV10 potentials and edges of a bulk crystal in our DFT code, 2 runs (5 to 14 atoms): 4 to 5 s each on 16 vCPUs (AMD EPYC).", "HSE06 band edges of a bulk crystal in our DFT code, 2 runs (5 to 14 atoms): 7 to 16 s each on 16 vCPUs (AMD EPYC).", "r²SCAN+rVV10 relaxation of a slab in our DFT code, 3 runs (70 to 168 atoms): 105 to 909 s each on 16 vCPUs (AMD EPYC).", "r²SCAN+rVV10 single point of a slab in our DFT code, 3 runs (70 to 168 atoms): 38 to 248 s each on 16 vCPUs (AMD EPYC)."]}